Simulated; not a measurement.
{"formula": "Sc5Sb2As", "space_group": "Pnma", "property": "orbital make-up of the electronic states", "method": {"name": "r²SCAN, with Löwdin's projections of the states", "program": "our DFT code", "known_error": "In our tests on 61 crystals, our DFT code and VASP agreed within 0.05 eV on a centre and 1 point on a share nine times in ten, but another choice of orbitals often changes a share by 10 to 60% of itself, and typically moves a centre by 0.1 eV, or by 0.3 for an early metal's d and 0.7 for a metal's p."}, "notes": ["Our DFT code projects the states on free atoms' orbitals, made orthogonal by Löwdin's method, and our own script averages over energy, so counts and shares are approximate.", "A shell's centre is the mean energy of the middle 80% of its filled states, over all its element's atoms, and its marks are the means around their 10% and 90% points. Its count includes its share of the bonds, so a formally empty shell has one too.", "Energies are from the Fermi level, and states are counted down to −17 eV. A shell may have gaps between its marks, so its centre is a mean and needn't be a level. Weight in a distant band can pull a mark far out, and the centre too.", "Densities of states are of both spins, and are converged to about 5%, except beside narrow peaks and in dips. Those at the Fermi level are averaged over about 0.1 eV, so beside a steep edge they take in its tail.", "The rest of the states lies in shells that aren't named, such as most elements' outer s, or in no orbital, as between the atoms. Most metals' empty p shells aren't projected on, so their neighbours' counts and shares take in part of that weight.", "The d shell of Sc is wide enough to take in part of the neighbours' states, so its weight in the filled states and at the Fermi level can be too high.", "These states are calculated without spin–orbit coupling, which would split Sb 5p."], "caution": "The crystal's structure or ground state is in some doubt; see the notes after the results.", "structure": {"cell": {"a": 11.14, "b": 8.492, "c": 7.456}, "sites": [["Sc", "4c", 0.0028, 0.25, 0.0344], ["Sc", "4c", 0.2136, 0.25, 0.3412], ["Sc", "4c", 0.2908, 0.25, 0.8602], ["Sc", "8d", 0.064, 0.0554, 0.6869], ["Sb", "8d", 0.1732, 0.5107, 0.0707], ["As", "4c", 0.4789, 0.25, 0.0843]], "relaxed_in": "r²SCAN", "starting_structure": "a guess, made by putting other elements into another crystal's structure, and relaxing or resizing it with learned potentials"}, "values": {"filled_shells": {"Sc 3d": {"electrons_per_atom": 1.9, "centre_eV": -1.76, "lower_mark_eV": -5.7, "upper_mark_eV": -0.2}, "Sb 5s": {"electrons_per_atom": 1.5, "centre_eV": -10.13, "lower_mark_eV": -10.6, "upper_mark_eV": -8.6}, "Sb 5p": {"electrons_per_atom": 4.0, "centre_eV": -3.35, "lower_mark_eV": -5.0, "upper_mark_eV": -2.1}, "As 4s": {"electrons_per_atom": 1.6, "centre_eV": -11.64, "lower_mark_eV": -11.9, "upper_mark_eV": -10.1}, "As 4p": {"electrons_per_atom": 4.1, "centre_eV": -3.59, "lower_mark_eV": -4.9, "upper_mark_eV": -2.4}}, "states_at_the_fermi_level_per_eV_per_atom": 0.73, "mean_states_per_eV_per_atom_in_ranges_from_the_fermi_level": {"−1.5 to 0 eV": 0.5, "−0.3 to 0 eV": 0.84, "0 to 0.3 eV": 0.72, "0 to 1.5 eV": 0.83}, "shares_at_the_fermi_level_percent": {"Sc 3d": 88, "Sb 5p": 2, "As 4p": 1, "the rest": 9}, "states_at_the_fermi_level_per_eV_per_atom_of_its_element": {"Sc 3d": 1.03, "Sb 5s": 0.004, "Sb 5p": 0.063, "As 4s": 0.006, "As 4p": 0.055}}, "ground_state": {"method": "r²SCAN", "program": "our DFT code", "energy_above_hull_meV_per_atom": 0, "magnetic_order": "ferromagnetic", "kind_of_order_is_decided_in_this_method": false}, "notes_on_the_results": {"notes": ["Within 1.5 eV of the Fermi level the density of states, per eV and atom and averaged over about 0.1 eV, is highest (1.03) at +1.30 eV. Unaveraged, it is under 0.002, as in a gap or a very light band, from about −1.62 to −1.17 eV.", "The remaining notes are on the crystal's structure and ground state.", "The magnetic order is undecided, since the lowest states are too close to rank with confidence. DFT often gives a metal weak moments that the real one lacks, so this one's may not be real."]}, "run_times": {"this_property": ["Our DFT code, r²SCAN single point with density of states (32 atoms, 100 k-points, 432-point k-mesh for the density of states, spin-polarised): 14 min on 16 vCPUs (Intel Xeon)."]}}